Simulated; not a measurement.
{"property": "segregation of a dopant, solute or vacancy to a planar fault", "host": "SiC", "host_structure": "4H", "fault": "stacking fault (4,1) on (0 0 0 1)", "guest": "Hf on a site of Si, neutral", "series": ["Guests on sites of Si at the stacking fault (4,1) on (0 0 0 1) in 4H-SiC"], "definition": "A segregation energy is that of the cell with the guest at a site, less that with it at the reference, 9.8 Å from the fault's middle. A negative one means that the fault binds the guest. The fault's numbers are Zhdanov's, counted towards the Si face. The record is for this charge alone, which needn't be the stable one. The perfect crystal has two unlike sites, and the reference is the lower, which is cubic. Far from the fault the hexagonal one lies 0.231 eV higher in r²SCAN, and that much of such a site's energy isn't the fault's doing.", "method": "r²SCAN in VASP 6.6.1, with plane waves and PAW, in a fixed periodic cell of 216 sites, in which the faults lie 23 Å apart and the guest 10.7 Å from its images. The learned potential PET-MAD, which knows no charge, relaxed 24 starts, with the guest or its neighbours pushed off each site. r²SCAN relaxed every atom, from each ideal site, shaken and without symmetry. It took the PAW files C, Si and Hf_sv_GW, and our own optimiser moved the atoms. Any Bader charges are critic2's, on VASP's grid, and any moments are within the PAW spheres. The plane waves had a cutoff of 500 eV, with Gaussian smearing of 0.01 eV, and energies are taken to zero width. The k-mesh was 2×2×1, shifted off Γ. Each final structure was run with and without spin, unless it had closed shells and a gap of over 0.4 eV, and the lower state kept. HSE06 and PBEsol repeated the main sites as single points on r²SCAN's structures, at 500 and 500 eV. The structures were scaled by 1.001 for PBEsol, which brings the pure host to that functional's own volume. HSE06 began from r²SCAN's spin, at the one k-point (¼, ¼, ¼) and with a coarser grid for the orbitals, and its energies add r²SCAN's change from those to its own mesh and grid. There is no spin–orbit coupling, and no vibration or temperature. Neighbours are listed out to 2.30 Å, or to 1.22 times the nearest one's distance if that is more. The clean fault's and the perfect crystal's values are from smaller cells, with their own meshes and cutoffs.", "known_errors": "No segregation energy has been checked against a measurement. Wider or longer cells moved ten guests' energies by 0.003 eV (3%) on average, and at most by 0.019. A search with about three times the starts, and harder shakes, changed one of 32 cases drawn at random by over 0.01 eV: an interstitial H, by 0.08. None of those guests had a lone pair. Any checks and tests that are quoted were made in another program, our DFT code, on like cells. On 33 cases in semiconductors, the two programs' segregation energies differed on average by 0.005 eV (2%) in r²SCAN and 0.004 (2%) in HSE06, and at most by 0.04 of 1.5 eV.", "segregation_energy_on_the_site_nearest_the_fault's_middle_eV": {"r2SCAN": 0.205, "HSE06": 0.204, "PBEsol": 0.165}, "agreement": "The methods agree on the sign. They span 0.04, or 21% of their mean size.", "lowest_site_near_the_fault": {"height_ang": -4.72, "segregation_energy_eV": {"r2SCAN": 0.009, "HSE06": 0.01, "PBEsol": 0.009}}, "sites": [{"height_ang": 0.31, "segregation_energy_eV": {"r2SCAN": 0.205, "HSE06": 0.204, "PBEsol": 0.165}, "r2SCAN": {"without_the_guest": {"stacking": "cubic", "neighbours_ang": "3 C at 1.883, 1 C at 1.888"}, "neighbours_ang": "3 C at 2.087, 1 C at 2.094", "move_off_the_site_ang": 0.01, "bader_charge_e": 2.0, "gap_on_a_mesh_that_misses_the_band_edges_eV": 2.47}}, {"height_ang": -2.21, "segregation_energy_eV": {"r2SCAN": 0.214, "HSE06": 0.214, "PBEsol": 0.173}, "r2SCAN": {"without_the_guest": {"stacking": "cubic", "neighbours_ang": "3 C at 1.883, 1 C at 1.888"}, "neighbours_ang": "3 C at 2.087, 1 C at 2.096", "move_off_the_site_ang": 0.0, "bader_charge_e": 2.0, "gap_on_a_mesh_that_misses_the_band_edges_eV": 2.46}}, {"height_ang": 2.82, "segregation_energy_eV": {"r2SCAN": 0.2}, "r2SCAN": {"without_the_guest": {"stacking": "hexagonal", "neighbours_ang": "3 C at 1.885, 1 C at 1.893"}, "neighbours_ang": "4 C at 2.089", "move_off_the_site_ang": 0.01, "bader_charge_e": 2.0, "gap_on_a_mesh_that_misses_the_band_edges_eV": 2.48}}, {"height_ang": -4.72, "segregation_energy_eV": {"r2SCAN": 0.009, "HSE06": 0.01, "PBEsol": 0.009}, "r2SCAN": {"without_the_guest": {"stacking": "cubic", "neighbours_ang": "3 C at 1.882, 1 C at 1.888"}, "neighbours_ang": "3 C at 2.091, 1 C at 2.114", "move_off_the_site_ang": 0.07, "bader_charge_e": 2.0, "gap_on_a_mesh_that_misses_the_band_edges_eV": 2.5}}, {"height_ang": -9.76, "role": "the reference", "stands_at_eV": 0.0, "r2SCAN": {"without_the_guest": {"stacking": "cubic", "neighbours_ang": "3 C at 1.882, 1 C at 1.887"}, "neighbours_ang": "3 C at 2.091, 1 C at 2.115", "move_off_the_site_ang": 0.07, "bader_charge_e": 2.0, "gap_on_a_mesh_that_misses_the_band_edges_eV": 2.56}}, {"height_ang": 10.38, "segregation_energy_eV": {"r2SCAN": 0.231}, "r2SCAN": {"without_the_guest": {"stacking": "hexagonal", "neighbours_ang": "3 C at 1.885, 1 C at 1.893"}, "neighbours_ang": "4 C at 2.089", "move_off_the_site_ang": 0.0, "bader_charge_e": 2.0, "gap_on_a_mesh_that_misses_the_band_edges_eV": 2.55}}], "relaxation_volume_at_the_reference_from_the_cell's_pressure_r2SCAN_ang3": 10.1, "clean_fault_r2SCAN": {"energy_mJ_per_m2": 15.2, "expansion_along_the_normal_ang": -0.001, "volume_for_each_site_ang3": 10.31}, "perfect_crystal_r2SCAN": {"space_group": "P6_3mc (186)", "unstrained_cell_to_which_the_indices_refer": {"a_ang": 3.076, "b_ang": 3.076, "c_ang": 10.071, "alpha": 90.0, "beta": 90.0, "gamma": 120.0}, "bulk_modulus_at_fixed_shape_and_sites_GPa": 228, "unstrained_gap_on_its_own_denser_mesh_eV": 2.61}, "structures_r2SCAN": {"about": "The atoms are those nearest the guest, in Å from it, with z along the fault's normal.", "cell_ang": [[9.228, -5.328, 0.0], [0.0, 10.655, 0.0], [0.0, 0.0, 22.658]], "at_a_height_of_0.31_ang": ["Hf 0.000 0.000 0.000", "C -1.701 -0.982 -0.703", "C 0.000 1.965 -0.703", "C 1.701 -0.982 -0.703", "C 0.000 0.000 2.094", "Si 1.550 2.705 -0.013", "Si 3.118 -0.011 -0.013", "Si -1.568 -2.694 -0.013", "Si 1.568 -2.695 -0.013", "Si -3.118 -0.011 -0.013", "Si -1.550 2.705 -0.012", "Si 1.554 0.897 2.560", "Si 0.000 -1.794 2.560", "Si -1.553 0.897 2.561", "Si 1.567 -0.905 -2.556", "Si -1.569 -0.905 -2.555", "Si -0.001 1.810 -2.555"], "at_the_reference": ["Hf 0.000 0.000 0.000", "C -1.726 0.997 -0.634", "C 0.000 -1.993 -0.634", "C 1.726 0.997 -0.634", "C 0.000 0.000 2.115", "C 0.000 0.000 -3.035", "Si -1.584 0.914 -2.478", "Si 0.000 -1.829 -2.478", "Si 1.584 0.914 -2.478", "Si 1.572 2.699 0.060", "Si 3.123 0.012 0.060", "Si -1.552 -2.711 0.060", "Si 1.552 -2.711 0.060", "Si -3.123 0.011 0.060", "Si -1.571 2.700 0.060", "Si -1.549 -0.894 2.616", "Si 0.000 1.789 2.616", "Si 1.549 -0.894 2.616"]}, "run_times": ["r²SCAN relaxation of the perfect crystal, in VASP (8 atoms): 614 s on 16 vCPUs (AMD EPYC).", "r²SCAN relaxation of a fault, with single points of it and of the perfect crystal, in VASP (18 atoms): 239 s on 32 vCPUs (AMD EPYC).", "a search of a guest's sites and forms on the learned potential PET-MAD (216 atoms): 136 s on 16 vCPUs (AMD EPYC).", "r²SCAN runs of the wide cell without a guest, in VASP, 2 runs (216 atoms): 457 to 3,154 s each on 32 vCPUs (AMD EPYC).", "r²SCAN relaxation and single point of a guest at one site, in VASP, 6 runs (216 atoms): 2,601 to 4,079 s each on 32 vCPUs (AMD EPYC, Intel Xeon).", "HSE06 single points on r²SCAN's structures, in VASP, 4 runs (216 atoms): 1,561 to 2,497 s each on 32 vCPUs (AMD EPYC).", "PBEsol search for the perfect crystal's volume, in VASP (8 atoms): 41 s on 16 vCPUs (AMD EPYC).", "PBEsol single points on r²SCAN's structures, in VASP, 4 runs (216 atoms): 215 to 289 s each on 32 vCPUs (AMD EPYC)."]}